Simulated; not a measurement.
{"material": "P6₃/mmc GaSe(0001) on P-31m CdAs₂O₆(10-11)", "family": "junctions of semiconductors and insulators", "design": {"substrate": "CdAs2O6", "film": "GaSe P6_3/mmc", "fit": 1}, "method": "One abrupt interface between two stoichiometric slabs in vacuum, at 0 K, with the film strained to the substrate. Indices are on the axes of each space group's standard setting. Each crystal was relaxed beforehand in r²SCAN+rVV10 in VASP. The learned potential PET-MAD ranked its faces and endings, and with D3 chose the arrangement, and but for magnetic metals and some other magnets set the film's thinning and inner displacements and each slab's far face, which DFT holds as they are. r²SCAN+rVV10 in our DFT code (PAW, 480 eV, dipole correction) relaxed up to 6 Å on each side of the interface, and the same atoms of each slab alone, for up to three pairs of endings. The values are those of the pair with the highest work of separation less the cost of its two cuts, which is the potential's less what the bare slabs gain in DFT. Band edges are those of the unstrained bulk crystals in HSE06, plus any spin–orbit shift from r²SCAN in VASP, lined up by the atoms' potentials in each slab's middle, and followed to the interface along any field there.", "check_against_measurements": {"summary": "The valence offsets were compared with published measurements on 103 pairs, whatever face was measured, and the conduction offsets on 40, many of them derived from measured gaps. They were 0.91 and 0.93 eV off (root mean square). Half of the valence offsets were within 0.38 eV, but 19 missed by over 1 eV, and the worst by 3.9 eV. Sorted afterwards, those with a face that is said to be made neutral by a partly filled plane, or with a warning of a field, did no better than predicting no change, and those with a gap of over 6 eV were about 1.2 eV off. The work and the dipole are unchecked. About a fifth of the library was added after this comparison: most of its magnets, ordered alloys and semimetals, every crystal of over 24 atoms, and those with Pr, Nd or a noble gas.", "properties": {"valence offset": {"bar": "missed, with a mean error in a change of 0.92 eV, against a bar of 0.35 and 1.76 for predicting no change", "least_change_taken_as_resolved": "0.95 eV"}, "conduction offset": {"bar": "missed, with a mean error in a change of 0.70 eV, against a bar of 0.35 and 1.42 for predicting no change", "least_change_taken_as_resolved": "0.95 eV"}}}, "warnings": ["Nothing tests how far the two crystals would react in time, or whether this interface could be grown. Other faces, endings or oxygen contents can give very different values."], "substrate": {"formula": "CdAs2O6", "space_group": "P-31m", "lattice_lengths_A": [4.844, 4.844, 4.877], "face": "(10-11)", "cells_in_the_ending": 1, "outer_planes_before_relaxing": "O₂, AsO at 0.7 Å, CdO at 1.2 Å, As at 1.6 Å", "on_the_relaxed_bare_face": "each element's outermost atom lies at a depth of 0.0 Å for O, 0.7 Å for As and 1.0 Å for Cd", "hse06_gap_eV": 4.22, "r2scan_rvv10_gap_without_spin_orbit_coupling_eV": 3.05, "spin_orbit_coupling_included": true, "bare_ionisation_energy_eV": 9.31, "bare_electron_affinity_eV": 5.08}, "film": {"formula": "GaSe", "space_group": "P6_3/mmc", "lattice_lengths_A": [3.757, 3.757, 16.024], "face": "(0001)", "cells_in_the_ending": 1, "outer_planes_before_relaxing": "Se, Ga at 1.2 Å", "on_the_relaxed_bare_face": "each element's outermost atom lies at a depth of 0.0 Å for Se and 1.2 Å for Ga", "note": "The lattice lengths are the unstrained crystal's, and the bare levels the strained film's.", "hse06_gap_eV": 1.79, "r2scan_rvv10_gap_without_spin_orbit_coupling_eV": 1.41, "spin_orbit_coupling_included": true, "bare_ionisation_energy_eV": 5.38, "bare_electron_affinity_eV": 3.59}, "fit": "8 cells of GaSe(0001) on 3 of CdAs₂O₆(10-11), with [1-540] along [1-10-1], in 93.5 Å² and 258 atoms; the film is strained by −1.1% and −3.3% in the plane and +1.4% along its normal", "values": {"valence_offset_eV": 3.45, "conduction_offset_eV": 1.03, "work_of_separation_J_per_m2": 0.32, "shortest_distance_across_A": 2.96, "interface_dipole_eV": -0.47, "alignment": "staggered (type II), with the lower conduction edge in CdAs₂O₆ and the higher valence edge in GaSe"}, "standard_errors": {}, "definitions": {"valence_offset_eV": "The film's valence edge less the substrate's.", "conduction_offset_eV": "The film's conduction edge less the substrate's.", "work_of_separation_J_per_m2": "The energy to part the interface into two relaxed slabs, with the film still strained.", "shortest_distance_across_A": "The shortest distance between an atom of the substrate and one of the film.", "interface_dipole_eV": "How far joining raises the film's levels against the substrate's, from where a common vacuum level puts them."}, "search": ["the learned potential PET-MAD, with D3's dispersion, relaxed 32 placings, and has a work of separation of 0.36 J/m² for this one", "CdAs₂O₆ ends, before relaxing and in one cell of its face, in O₂, AsO at 0.7 Å, CdO at 1.2 Å, As at 1.6 Å", "GaSe ends, before relaxing and in one cell of its face, in Se, Ga at 1.2 Å"], "other_endings": [], "bonding": "shortest distance across 2.96 Å (Se–O, the film's atom first); contacts within 1.17 times their covalent radii and 0.7 Å of both atoms' shortest: none", "structure": {"cell_A": [[-7.266, -6.433, 0.0], [7.266, -6.433, 0.0], [0.0, 0.0, 56.0]], "symbols": "O O As O Cd O As O O O O As O Cd O As O O O O As O Cd O As O O O O As O Cd O As O O O O As O Cd O As O O O O As O Cd O As O O O O As O Cd O As O O O O As O Cd O As O O O O As O Cd O As O O O O As O Cd O As O O O O As O Cd O As O O O O As O Cd O As O O O O As O Cd O As O O O O As O Cd O As O O O O As O Cd O As O O O O As O Cd O As O O O O As O Cd O As O O O O As O Cd O As O O Se Ga Ga Se Se Ga Ga Se Se Ga Ga Se Se Ga Ga Se Se Ga Ga Se Se Ga Ga Se Se Ga Ga Se Se Ga Ga Se Se Ga Ga Se Se Ga Ga Se Se Ga Ga Se Se Ga Ga Se Se Ga Ga Se Se Ga Ga Se Se Ga Ga Se Se Ga Ga Se Se Ga Ga Se Se Ga Ga Se Se Ga Ga Se Se Ga Ga Se Se Ga Ga Se Se Ga Ga Se Se Ga Ga Se Se Ga Ga Se", "substrate_atoms": 162, "positions_from_the_learned_potential_A": [[0.94, -3.65, 7.17], [1.93, -6.12, 7.19], [-2.52, -4.62, 7.86], [-1.55, -3.0, 7.84], [5.0, -7.2, 8.17], [-0.89, -5.17, 8.48], [-0.02, -3.55, 8.68], [0.61, -1.85, 9.09], [1.47, -4.46, 9.39], [5.75, -7.28, 10.31], [-0.65, -3.39, 10.4], [0.0, -1.74, 10.82], [3.33, -6.6, 11.11], [-2.4, -4.5, 11.42], [3.93, -8.84, 11.63], [4.84, -7.27, 11.9], [0.6, -5.58, 12.29], [-0.91, -1.73, 12.43], [-1.51, -4.56, 13.49], [4.24, -7.13, 13.63], [-0.0, -5.45, 14.02], [0.91, -3.87, 14.28], [-0.0, -1.77, 14.55], [1.51, -6.11, 14.82], [-2.42, -4.53, 15.08], [-1.82, -2.85, 15.47], [-0.91, -5.43, 15.61], [3.33, -8.25, 16.67], [-3.02, -4.4, 16.81], [-2.42, -2.71, 17.2], [5.75, -7.57, 17.46], [-0.0, -5.47, 17.73], [-0.91, -3.37, 18.0], [0.0, -1.8, 18.26], [3.02, -6.54, 18.65], [3.93, -9.12, 18.79], [0.91, -5.52, 19.85], [-0.6, -1.67, 19.99], [-2.42, -6.41, 20.37], [-1.51, -4.84, 20.66], [-2.44, -2.75, 20.84], [3.94, -7.08, 21.17], [-0.0, -5.51, 21.45], [0.65, -3.86, 21.89], [1.51, -6.4, 21.98], [-1.47, -2.79, 22.89], [-0.6, -5.39, 23.21], [0.02, -3.7, 23.6], [3.31, -8.51, 23.82], [-2.58, -6.48, 24.08], [1.54, -4.25, 24.47], [-2.32, -2.62, 24.43], [5.36, -7.54, 25.08], [-0.94, -3.59, 25.12], [-1.49, -10.08, 7.17], [6.78, -6.12, 7.19], [2.32, -4.62, 7.86], [3.29, -3.0, 7.84], [-4.68, -7.2, 8.17], [3.96, -5.17, 8.48], [-2.44, -9.98, 8.68], [-1.81, -8.29, 9.09], [-0.95, -10.89, 9.39], [-3.93, -7.28, 10.31], [-3.07, -9.82, 10.4], [-2.42, -8.17, 10.82], [-6.36, -6.6, 11.11], [2.44, -4.5, 11.42], [1.51, -2.41, 11.63], [-4.85, -7.27, 11.9], [5.45, -5.58, 12.29], [-3.33, -8.16, 12.43], [3.33, -4.56, 13.49], [-5.45, -7.13, 13.63], [4.84, -5.45, 14.02], [-1.51, -10.31, 14.28], [-2.42, -8.21, 14.55], [6.36, -6.11, 14.82], [2.42, -4.53, 15.08], [3.02, -2.85, 15.47], [3.93, -5.43, 15.61], [0.91, -1.82, 16.67], [1.82, -4.4, 16.81], [2.42, -2.71, 17.2], [-3.93, -7.57, 17.46], [4.84, -5.47, 17.73], [-3.33, -9.8, 18.0], [-2.42, -8.23, 18.26], [-6.66, -6.54, 18.65], [1.51, -2.69, 18.79], [5.75, -5.52, 19.85], [-3.02, -8.1, 19.99], [2.42, -6.41, 20.37], [3.33, -4.85, 20.66], [2.4, -2.76, 20.84], [-5.75, -7.08, 21.17], [4.84, -5.52, 21.45], [-1.77, -10.29, 21.88], [6.35, -6.41, 21.97], [-3.9, -9.22, 22.89], [4.25, -5.4, 23.19], [-2.4, -10.14, 23.59], [0.89, -2.08, 23.81], [2.29, -6.47, 24.09], [-0.87, -10.68, 24.45], [2.52, -2.65, 24.43], [-4.33, -7.6, 25.13], [3.9, -3.65, 25.09], [-3.91, -3.65, 7.17], [-2.91, -6.12, 7.19], [-0.1, -11.05, 7.86], [0.87, -9.43, 7.84], [0.16, -7.2, 8.17], [-5.73, -5.17, 8.48], [2.4, -9.98, 8.68], [3.03, -8.29, 9.09], [-3.37, -4.46, 9.39], [0.91, -7.28, 10.31], [1.77, -9.82, 10.4], [2.43, -8.17, 10.82], [-1.51, -6.6, 11.11], [0.02, -10.93, 11.42], [-0.91, -8.84, 11.63], [-0.0, -7.27, 11.9], [-4.24, -5.58, 12.29], [1.51, -8.16, 12.43], [0.91, -10.99, 13.49], [-0.6, -7.13, 13.63], [-4.84, -5.45, 14.02], [-3.93, -3.87, 14.28], [2.42, -8.21, 14.55], [-3.33, -6.11, 14.82], [0.0, -10.97, 15.08], [0.6, -9.28, 15.47], [-5.75, -5.43, 15.61], [-1.51, -8.25, 16.67], [-0.6, -10.83, 16.81], [-0.0, -9.14, 17.2], [0.91, -7.57, 17.46], [-4.84, -5.47, 17.73], [1.51, -9.8, 18.0], [2.42, -8.23, 18.26], [-1.82, -6.54, 18.65], [-0.91, -9.12, 18.79], [-3.93, -5.52, 19.85], [1.82, -8.1, 19.99], [0.0, -12.85, 20.37], [0.91, -11.28, 20.66], [-0.02, -9.19, 20.84], [-0.91, -7.08, 21.18], [-4.85, -5.52, 21.45], [-4.19, -3.86, 21.88], [-3.33, -6.41, 21.97], [0.95, -9.23, 22.88], [-5.44, -5.41, 23.2], [2.45, -10.15, 23.59], [-1.54, -8.51, 23.82], [7.12, -6.47, 24.08], [-3.28, -4.25, 24.46], [0.1, -9.06, 24.41], [0.5, -7.56, 25.08], [1.49, -10.05, 25.1], [2.84, -5.74, 48.83], [4.66, -6.83, 47.63], [4.66, -6.83, 45.19], [2.84, -5.74, 44.0], [4.66, -6.83, 40.69], [2.84, -5.75, 39.5], [2.84, -5.75, 37.07], [4.66, -6.84, 35.87], [2.84, -5.74, 32.57], [4.66, -6.83, 31.35], [4.66, -6.82, 28.9], [2.83, -5.75, 27.72], [1.03, -2.52, 48.83], [2.84, -3.61, 47.63], [2.84, -3.61, 45.19], [1.03, -2.53, 44.0], [2.84, -3.62, 40.69], [1.03, -2.53, 39.5], [1.03, -2.53, 37.07], [2.84, -3.62, 35.87], [1.03, -2.53, 32.57], [2.84, -3.62, 31.36], [2.85, -3.6, 28.9], [1.03, -2.52, 27.73], [6.47, -5.74, 48.83], [-6.24, -6.83, 47.63], [-6.24, -6.83, 45.19], [6.48, -5.74, 44.0], [-6.24, -6.83, 40.69], [6.48, -5.75, 39.5], [6.48, -5.75, 37.07], [-6.24, -6.84, 35.87], [6.48, -5.74, 32.57], [-6.24, -6.83, 31.36], [-6.23, -6.82, 28.91], [-0.79, -12.17, 27.73], [-2.61, -8.96, 48.83], [-0.79, -10.04, 47.63], [-0.79, -10.05, 45.19], [-2.61, -8.96, 44.0], [-0.79, -10.05, 40.69], [-2.61, -8.96, 39.5], [-2.61, -8.97, 37.07], [-0.79, -10.05, 35.87], [-2.61, -8.96, 32.57], [-0.79, -10.05, 31.38], [-0.8, -10.05, 28.96], [-2.58, -8.94, 27.78], [-4.42, -5.74, 48.83], [-2.61, -6.83, 47.63], [-2.61, -6.83, 45.19], [-4.42, -5.74, 44.0], [-2.61, -6.83, 40.69], [-4.42, -5.75, 39.5], [-4.42, -5.75, 37.07], [-2.61, -6.84, 35.87], [-4.42, -5.74, 32.57], [-2.6, -6.82, 31.37], [-2.61, -6.81, 28.94], [-4.42, -5.73, 27.73], [1.03, -8.96, 48.83], [2.84, -10.04, 47.63], [2.84, -10.05, 45.19], [1.03, -8.96, 44.0], [2.84, -10.05, 40.69], [1.03, -8.96, 39.5], [1.03, -8.97, 37.07], [2.84, -10.05, 35.87], [1.03, -8.96, 32.57], [2.85, -10.05, 31.38], [2.83, -10.08, 28.97], [1.02, -8.96, 27.84], [-0.79, -5.74, 48.83], [1.02, -6.83, 47.63], [1.03, -6.83, 45.19], [-0.79, -5.74, 44.0], [1.03, -6.83, 40.69], [-0.79, -5.75, 39.5], [-0.79, -5.75, 37.07], [1.03, -6.84, 35.87], [-0.79, -5.74, 32.57], [1.03, -6.82, 31.37], [1.02, -6.81, 28.94], [-0.79, -5.74, 27.73], [-2.61, -2.52, 48.83], [-0.79, -3.61, 47.63], [-0.79, -3.61, 45.19], [-2.61, -2.53, 44.0], [-0.79, -3.62, 40.69], [-2.61, -2.53, 39.5], [-2.61, -2.53, 37.07], [-0.79, -3.62, 35.87], [-2.61, -2.53, 32.57], [-0.79, -3.61, 31.36], [-0.78, -3.63, 28.92], [-2.63, -2.55, 27.79]], "relaxed_positions_A": [[0.94, -3.65, 7.17], [1.93, -6.12, 7.19], [-2.52, -4.62, 7.86], [-1.55, -3.0, 7.84], [5.0, -7.2, 8.17], [-0.89, -5.17, 8.48], [-0.02, -3.55, 8.68], [0.61, -1.85, 9.09], [1.47, -4.46, 9.39], [5.75, -7.28, 10.31], [-0.65, -3.39, 10.4], [0.0, -1.74, 10.82], [3.33, -6.6, 11.11], [-2.4, -4.5, 11.42], [3.93, -8.84, 11.63], [4.84, -7.27, 11.9], [0.6, -5.58, 12.29], [-0.91, -1.73, 12.43], [-1.51, -4.56, 13.49], [4.24, -7.13, 13.63], [0.0, -5.45, 14.02], [0.91, -3.87, 14.28], [0.0, -1.77, 14.55], [1.51, -6.11, 14.82], [-2.42, -4.53, 15.08], [-1.82, -2.85, 15.47], [-0.91, -5.43, 15.61], [3.33, -8.25, 16.67], [-3.02, -4.4, 16.81], [-2.42, -2.71, 17.2], [5.75, -7.57, 17.46], [0.0, -5.47, 17.73], [-0.91, -3.37, 18.0], [0.0, -1.8, 18.26], [3.02, -6.54, 18.65], [3.93, -9.12, 18.79], [0.91, -5.52, 19.85], [-0.6, -1.67, 19.98], [-2.42, -6.41, 20.38], [-1.51, -4.84, 20.65], [-2.44, -2.75, 20.85], [3.93, -7.07, 21.18], [-0.0, -5.5, 21.46], [0.64, -3.84, 21.87], [1.51, -6.4, 21.98], [-1.49, -2.76, 22.89], [-0.62, -5.37, 23.2], [-0.0, -3.67, 23.58], [3.3, -8.48, 23.79], [-2.59, -6.44, 24.13], [1.52, -4.22, 24.44], [-2.34, -2.59, 24.43], [5.33, -7.49, 25.03], [-0.95, -3.55, 25.1], [-1.49, -10.08, 7.17], [6.78, -6.12, 7.19], [2.32, -4.62, 7.86], [3.29, -3.0, 7.84], [-4.68, -7.2, 8.17], [3.96, -5.17, 8.48], [-2.44, -9.98, 8.68], [-1.81, -8.29, 9.09], [-0.95, -10.89, 9.39], [-3.93, -7.28, 10.31], [-3.07, -9.82, 10.4], [-2.42, -8.17, 10.82], [-6.36, -6.6, 11.11], [2.44, -4.5, 11.42], [1.51, -2.41, 11.63], [-4.85, -7.27, 11.9], [5.45, -5.58, 12.29], [-3.33, -8.16, 12.43], [3.33, -4.56, 13.49], [-5.45, -7.13, 13.63], [4.84, -5.45, 14.02], [-1.51, -10.31, 14.28], [-2.42, -8.21, 14.55], [6.36, -6.11, 14.82], [2.42, -4.53, 15.08], [3.02, -2.85, 15.47], [3.93, -5.43, 15.61], [0.91, -1.82, 16.67], [1.82, -4.4, 16.81], [2.42, -2.71, 17.2], [-3.93, -7.57, 17.46], [4.84, -5.47, 17.73], [-3.33, -9.8, 18.0], [-2.42, -8.23, 18.26], [-6.66, -6.54, 18.65], [1.51, -2.69, 18.79], [5.75, -5.52, 19.85], [-3.02, -8.1, 19.98], [2.42, -6.41, 20.38], [3.34, -4.84, 20.64], [2.4, -2.75, 20.85], [-5.75, -7.07, 21.17], [4.84, -5.51, 21.45], [-1.77, -10.28, 21.86], [6.36, -6.4, 21.98], [-3.91, -9.2, 22.88], [4.24, -5.37, 23.18], [-2.41, -10.11, 23.58], [0.88, -2.05, 23.77], [2.29, -6.44, 24.15], [-0.88, -10.65, 24.44], [2.5, -2.62, 24.41], [-4.36, -7.56, 25.1], [3.88, -3.61, 25.07], [-3.91, -3.65, 7.17], [-2.91, -6.12, 7.19], [-0.1, -11.05, 7.86], [0.87, -9.43, 7.84], [0.16, -7.2, 8.17], [-5.73, -5.17, 8.48], [2.4, -9.98, 8.68], [3.03, -8.29, 9.09], [-3.37, -4.46, 9.39], [0.91, -7.28, 10.31], [1.77, -9.82, 10.4], [2.43, -8.17, 10.82], [-1.51, -6.6, 11.11], [0.02, -10.93, 11.42], [-0.91, -8.84, 11.63], [-0.0, -7.27, 11.9], [-4.24, -5.58, 12.29], [1.51, -8.16, 12.43], [0.91, -10.99, 13.49], [-0.6, -7.13, 13.63], [-4.84, -5.45, 14.02], [-3.93, -3.87, 14.28], [2.42, -8.21, 14.55], [-3.33, -6.11, 14.82], [0.0, -10.97, 15.08], [0.6, -9.28, 15.47], [-5.75, -5.43, 15.61], [-1.51, -8.25, 16.67], [-0.6, -10.83, 16.81], [0.0, -9.14, 17.2], [0.91, -7.57, 17.46], [-4.84, -5.47, 17.73], [1.51, -9.8, 18.0], [2.42, -8.23, 18.26], [-1.82, -6.54, 18.65], [-0.91, -9.12, 18.79], [-3.93, -5.52, 19.85], [1.82, -8.1, 19.98], [0.0, -12.84, 20.38], [0.92, -11.27, 20.65], [-0.02, -9.18, 20.84], [-0.91, -7.07, 21.18], [-4.85, -5.51, 21.45], [-4.19, -3.85, 21.87], [-3.33, -6.4, 21.97], [0.94, -9.2, 22.86], [-5.44, -5.38, 23.19], [2.44, -10.11, 23.58], [-1.55, -8.48, 23.77], [7.13, -6.44, 24.13], [-3.3, -4.22, 24.44], [0.08, -9.04, 24.39], [0.46, -7.53, 25.04], [1.47, -10.02, 25.07], [2.84, -5.76, 48.76], [4.66, -6.84, 47.57], [4.66, -6.85, 45.13], [2.85, -5.76, 43.93], [4.66, -6.85, 40.63], [2.85, -5.77, 39.44], [2.85, -5.77, 37.0], [4.66, -6.85, 35.81], [2.85, -5.76, 32.51], [4.66, -6.84, 31.29], [4.66, -6.84, 28.84], [2.83, -5.77, 27.62], [1.03, -2.54, 48.76], [2.84, -3.63, 47.57], [2.85, -3.63, 45.13], [1.03, -2.54, 43.93], [2.85, -3.63, 40.63], [1.03, -2.55, 39.44], [1.03, -2.55, 37.0], [2.85, -3.64, 35.81], [1.03, -2.54, 32.51], [2.85, -3.64, 31.29], [2.85, -3.63, 28.84], [1.03, -2.54, 27.66], [6.48, -5.76, 48.76], [-6.24, -6.84, 47.57], [-6.24, -6.85, 45.13], [6.48, -5.76, 43.93], [-6.24, -6.85, 40.63], [6.48, -5.77, 39.44], [6.48, -5.77, 37.0], [-6.24, -6.85, 35.81], [6.48, -5.76, 32.51], [-6.24, -6.85, 31.3], [-6.23, -6.85, 28.86], [-0.77, -12.18, 27.66], [-2.61, -8.97, 48.76], [-0.79, -10.06, 47.57], [-0.79, -10.06, 45.13], [-2.6, -8.98, 43.93], [-0.79, -10.07, 40.63], [-2.6, -8.98, 39.44], [-2.6, -8.98, 37.0], [-0.79, -10.07, 35.81], [-2.6, -8.98, 32.51], [-0.79, -10.07, 31.33], [-0.8, -10.08, 28.92], [-2.57, -8.95, 27.73], [-4.42, -5.76, 48.76], [-2.61, -6.84, 47.57], [-2.6, -6.85, 45.13], [-4.42, -5.76, 43.93], [-2.6, -6.85, 40.63], [-4.42, -5.77, 39.44], [-4.42, -5.77, 37.0], [-2.6, -6.85, 35.81], [-4.42, -5.76, 32.51], [-2.6, -6.84, 31.32], [-2.6, -6.83, 28.9], [-4.41, -5.75, 27.68], [1.03, -8.97, 48.76], [2.84, -10.06, 47.57], [2.85, -10.06, 45.13], [1.03, -8.98, 43.93], [2.85, -10.07, 40.63], [1.03, -8.98, 39.44], [1.03, -8.98, 37.0], [2.85, -10.07, 35.81], [1.03, -8.98, 32.51], [2.85, -10.07, 31.33], [2.84, -10.1, 28.93], [1.02, -8.98, 27.81], [-0.79, -5.76, 48.76], [1.03, -6.84, 47.57], [1.03, -6.85, 45.13], [-0.79, -5.76, 43.93], [1.03, -6.85, 40.63], [-0.79, -5.77, 39.44], [-0.79, -5.77, 37.0], [1.03, -6.85, 35.81], [-0.79, -5.76, 32.51], [1.03, -6.84, 31.31], [1.02, -6.82, 28.88], [-0.8, -5.77, 27.66], [-2.61, -2.54, 48.76], [-0.79, -3.63, 47.57], [-0.79, -3.63, 45.13], [-2.6, -2.54, 43.93], [-0.79, -3.63, 40.63], [-2.6, -2.55, 39.44], [-2.6, -2.55, 37.0], [-0.79, -3.64, 35.81], [-2.6, -2.54, 32.51], [-0.78, -3.63, 31.3], [-0.78, -3.65, 28.85], [-2.65, -2.57, 27.71]], "largest_force_eV_per_A": 0.245}, "run_times": ["structure search with the learned potential PET-MAD and D3 (258 atoms): 1,077 s on 16 vCPUs (AMD EPYC).", "r²SCAN+rVV10 potentials and edges of a bulk crystal in our DFT code, 2 runs (8 to 9 atoms): 6 to 7 s each on 16 vCPUs (AMD EPYC, Intel Xeon).", "HSE06 band edges of a bulk crystal in our DFT code, 2 runs (8 to 9 atoms): 7 to 12 s each on 16 vCPUs (AMD EPYC).", "r²SCAN+rVV10 relaxation of a slab in our DFT code, 3 runs (96 to 258 atoms): 113 to 1,741 s each on 16 vCPUs (Intel Xeon).", "r²SCAN+rVV10 single point of a slab in our DFT code, 3 runs (96 to 258 atoms): 88 to 270 s each on 16 vCPUs (Intel Xeon)."]}